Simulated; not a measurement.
{"material": "Pbca HfO₂(010) on Pcca BiGaO₃(001)", "family": "junctions of semiconductors and insulators", "design": {"substrate": "BiGaO3", "film": "HfO2 Pbca", "fit": 1}, "method": "One abrupt interface between two stoichiometric slabs in vacuum, at 0 K, with the film strained to the substrate. Indices are on the axes of each space group's standard setting. Each crystal was relaxed beforehand in r²SCAN+rVV10 in VASP. The learned potential PET-MAD ranked its faces and endings, and with D3 chose the arrangement, and but for magnetic metals and some other magnets set the film's thinning and inner displacements and each slab's far face, which DFT holds as they are. r²SCAN+rVV10 in our DFT code (PAW, 480 eV, dipole correction) relaxed up to 6 Å on each side of the interface, and the same atoms of each slab alone, for up to three pairs of endings. The values are those of the pair with the highest work of separation less the cost of its two cuts, which is the potential's less what the bare slabs gain in DFT. Band edges are those of the unstrained bulk crystals in HSE06, plus any spin–orbit shift from r²SCAN in VASP, lined up by the atoms' potentials in each slab's middle, and followed to the interface along any field there.", "check_against_measurements": {"summary": "The valence offsets were compared with published measurements on 103 pairs, whatever face was measured, and the conduction offsets on 40, many of them derived from measured gaps. They were 0.91 and 0.93 eV off (root mean square). Half of the valence offsets were within 0.38 eV, but 19 missed by over 1 eV, and the worst by 3.9 eV. Sorted afterwards, those with a face that is said to be made neutral by a partly filled plane, or with a warning of a field, did no better than predicting no change, and those with a gap of over 6 eV were about 1.2 eV off. The work and the dipole are unchecked. About a fifth of the library was added after this comparison: most of its magnets, ordered alloys and semimetals, every crystal of over 24 atoms, and those with Pr, Nd or a noble gas.", "properties": {"valence offset": {"bar": "missed, with a mean error in a change of 0.92 eV, against a bar of 0.35 and 1.76 for predicting no change", "least_change_taken_as_resolved": "0.95 eV"}, "conduction offset": {"bar": "missed, with a mean error in a change of 0.70 eV, against a bar of 0.35 and 1.42 for predicting no change", "least_change_taken_as_resolved": "0.95 eV"}}}, "warnings": ["Nothing tests how far the two crystals would react in time, or whether this interface could be grown. Other faces, endings or oxygen contents can give very different values."], "caution": "Some of these results are doubtful; see the notes after them.", "substrate": {"formula": "BiGaO3", "space_group": "Pcca", "lattice_lengths_A": [5.413, 5.143, 9.878], "face": "(001)", "cells_in_the_ending": 1, "outer_planes_before_relaxing": "O, BiGa at 1.2 Å, O₂ at 2.0 Å, O₂ at 3.0 Å (the cut goes through a plane of O₂, and leaves it partly filled, with O)", "on_the_relaxed_bare_face": "each element's outermost atom lies at a depth of 0.0 Å for O, 1.0 Å for Bi and 1.3 Å for Ga", "hse06_gap_eV": 2.94, "r2scan_rvv10_gap_without_spin_orbit_coupling_eV": 2.34, "spin_orbit_coupling_included": true, "bare_ionisation_energy_eV": 7.14, "bare_electron_affinity_eV": 4.2}, "film": {"formula": "HfO2", "space_group": "Pbca", "lattice_lengths_A": [5.037, 9.968, 5.214], "face": "(010)", "cells_in_the_ending": 1, "outer_planes_before_relaxing": "O₂, Hf₂ at 0.9 Å, O₂ at 1.8 Å, O₂ at 2.3 Å", "on_the_relaxed_bare_face": "each element's outermost atom lies at a depth of 0.0 Å for O and 1.0 Å for Hf", "note": "The lattice lengths are the unstrained crystal's, and the bare levels the strained film's.", "hse06_gap_eV": 6.01, "r2scan_rvv10_gap_without_spin_orbit_coupling_eV": 4.88, "spin_orbit_coupling_included": true, "bare_ionisation_energy_eV": 8.8, "bare_electron_affinity_eV": 2.79}, "fit": "1 cell of HfO₂(010) on 1 of BiGaO₃(001), with [100] along [010], in 27.8 Å² and 88 atoms; the film is strained by +3.8% and +2.1% in the plane and −2.6% along its normal", "values": {"valence_offset_eV": -2.16, "conduction_offset_eV": 0.91, "work_of_separation_J_per_m2": 2.03, "shortest_distance_across_A": 1.95, "interface_dipole_eV": -0.49, "alignment": "straddling (type I), with the lower conduction edge in BiGaO₃ and the higher valence edge in BiGaO₃"}, "standard_errors": {}, "definitions": {"valence_offset_eV": "The film's valence edge less the substrate's.", "conduction_offset_eV": "The film's conduction edge less the substrate's.", "work_of_separation_J_per_m2": "The energy to part the interface into two relaxed slabs, with the film still strained.", "shortest_distance_across_A": "The shortest distance between an atom of the substrate and one of the film.", "interface_dipole_eV": "How far joining raises the film's levels against the substrate's, from where a common vacuum level puts them."}, "search": ["the learned potential PET-MAD, with D3's dispersion, relaxed 32 placings, and has a work of separation of 2.05 J/m² for this one", "BiGaO₃ ends, before relaxing and in one cell of its face, in O, BiGa at 1.2 Å, O₂ at 2.0 Å, O₂ at 3.0 Å (the cut goes through a plane of O₂, and leaves it partly filled, with O)", "HfO₂ ends, before relaxing and in one cell of its face, in O₂, Hf₂ at 0.9 Å, O₂ at 1.8 Å, O₂ at 2.3 Å"], "other_endings": [], "bonding": "shortest distance across 1.95 Å (O–Ga, the film's atom first); contacts within 1.17 times their covalent radii and 0.7 Å of both atoms' shortest: O–Ga 3.6 per nm² at 1.95 Å, Hf–O 3.6 per nm² at 2.00 Å, O–Bi 3.6 per nm² at 2.42 Å", "structure": {"cell_A": [[5.143, 0.0, 0.0], [0.0, 5.413, 0.0], [0.0, 0.0, 53.76]], "symbols": "O Ga Bi O O O O Bi Ga O O Ga Bi O O O O Bi Ga O O Ga Bi O O O O Bi Ga O O Ga Bi O O O O Bi Ga O O O Hf Hf O O O O Hf Hf O O O O Hf Hf O O O O Hf Hf O O O O Hf Hf O O O O Hf Hf O O O O Hf Hf O O O O Hf Hf O O", "substrate_atoms": 40, "positions_from_the_learned_potential_A": [[3.4, 3.03, 7.34], [2.71, 2.04, 8.68], [4.87, 4.15, 8.35], [0.92, 2.18, 9.0], [3.63, 0.54, 9.27], [3.62, 3.26, 9.96], [0.88, 4.85, 10.46], [5.06, 1.34, 10.77], [2.45, 4.16, 11.11], [1.88, 2.68, 12.12], [3.31, 5.4, 12.18], [2.57, 1.35, 13.23], [0.0, 4.06, 13.5], [1.19, 0.51, 14.12], [3.96, 2.19, 14.12], [3.96, 4.9, 15.13], [1.19, 3.22, 15.13], [0.0, 1.35, 15.75], [2.57, 4.06, 16.02], [3.29, 2.71, 17.09], [1.85, 0.0, 17.09], [2.57, 1.35, 18.17], [0.0, 4.06, 18.44], [1.19, 2.19, 19.06], [3.96, 0.51, 19.06], [3.96, 3.22, 20.07], [1.19, 4.9, 20.07], [0.0, 1.35, 20.69], [2.57, 4.06, 20.95], [1.82, 2.71, 22.01], [3.27, 0.0, 22.02], [2.64, 1.42, 23.08], [0.12, 4.14, 23.42], [1.44, 0.53, 24.16], [4.22, 2.16, 23.69], [4.15, 4.78, 25.18], [1.44, 3.25, 24.94], [0.12, 1.48, 25.59], [2.54, 4.34, 25.97], [1.97, 0.46, 26.89], [0.44, 5.07, 46.42], [3.01, 0.48, 46.42], [4.62, 1.03, 45.4], [2.05, 4.51, 45.4], [3.36, 2.91, 44.66], [0.79, 2.64, 44.66], [3.44, 0.05, 44.0], [0.87, 0.09, 44.0], [2.13, 1.69, 43.23], [4.7, 3.86, 43.23], [1.49, 3.44, 42.31], [4.06, 2.11, 42.31], [4.09, 4.79, 41.49], [1.52, 0.76, 41.49], [4.71, 1.21, 40.57], [2.14, 4.34, 40.57], [0.81, 2.85, 39.71], [3.38, 2.7, 39.71], [0.83, 5.4, 39.23], [3.4, 0.15, 39.23], [2.08, 1.64, 38.36], [4.65, 3.91, 38.36], [2.7, 3.45, 37.44], [0.13, 2.1, 37.44], [0.13, 4.81, 36.64], [2.7, 0.74, 36.64], [4.65, 1.21, 35.72], [2.08, 4.34, 35.72], [3.4, 2.85, 34.85], [0.83, 2.7, 34.85], [3.38, 5.4, 34.37], [0.81, 0.15, 34.37], [2.14, 1.64, 33.51], [4.71, 3.91, 33.51], [1.51, 3.45, 32.57], [4.07, 2.11, 32.56], [4.07, 4.81, 31.76], [1.5, 0.72, 31.79], [4.73, 1.2, 30.85], [2.15, 4.37, 30.87], [0.86, 2.78, 30.04], [3.43, 2.76, 29.95], [0.83, 5.39, 29.47], [3.43, 0.19, 29.43], [2.11, 1.72, 28.46], [4.68, 3.88, 28.77], [3.15, 3.26, 27.47], [0.6, 2.73, 27.59]], "relaxed_positions_A": [[3.4, 3.03, 7.34], [2.71, 2.04, 8.68], [4.87, 4.15, 8.35], [0.92, 2.18, 9.0], [3.63, 0.54, 9.27], [3.62, 3.26, 9.96], [0.88, 4.85, 10.46], [5.06, 1.34, 10.77], [2.45, 4.16, 11.11], [1.88, 2.68, 12.12], [3.31, 5.4, 12.18], [2.57, 1.35, 13.23], [0.0, 4.06, 13.5], [1.19, 0.51, 14.12], [3.96, 2.19, 14.12], [3.96, 4.9, 15.13], [1.19, 3.22, 15.13], [0.0, 1.35, 15.75], [2.57, 4.06, 16.02], [3.29, 2.71, 17.09], [1.85, 0.0, 17.09], [2.57, 1.35, 18.17], [0.0, 4.06, 18.44], [1.19, 2.19, 19.06], [3.96, 0.51, 19.06], [3.96, 3.22, 20.07], [1.19, 4.9, 20.07], [0.0, 1.35, 20.69], [2.57, 4.06, 20.95], [1.82, 2.71, 22.02], [3.27, -0.02, 22.05], [2.64, 1.42, 23.08], [0.12, 4.15, 23.41], [1.46, 0.53, 24.19], [4.22, 2.17, 23.7], [4.16, 4.79, 25.17], [1.44, 3.26, 24.94], [0.1, 1.5, 25.57], [2.54, 4.37, 25.94], [1.99, 0.48, 26.9], [0.43, 5.1, 46.4], [3.0, 0.5, 46.4], [4.61, 1.06, 45.38], [2.04, 4.54, 45.38], [3.35, 2.93, 44.64], [0.78, 2.67, 44.64], [3.44, 0.07, 43.98], [0.86, 0.11, 43.98], [2.12, 1.71, 43.21], [4.69, 3.89, 43.21], [1.48, 3.46, 42.29], [4.06, 2.14, 42.29], [4.08, 4.82, 41.47], [1.51, 0.78, 41.47], [4.71, 1.23, 40.56], [2.13, 4.36, 40.56], [0.81, 2.88, 39.69], [3.38, 2.72, 39.69], [0.83, 5.43, 39.21], [3.4, 0.17, 39.21], [2.07, 1.66, 38.34], [4.64, 3.94, 38.35], [2.7, 3.48, 37.43], [0.12, 2.12, 37.42], [0.12, 4.83, 36.62], [2.69, 0.77, 36.62], [4.64, 1.23, 35.7], [2.07, 4.37, 35.7], [3.4, 2.87, 34.84], [0.83, 2.72, 34.84], [3.38, 5.43, 34.35], [0.81, 0.17, 34.35], [2.13, 1.66, 33.49], [4.71, 3.94, 33.49], [1.51, 3.48, 32.58], [4.07, 2.12, 32.56], [4.07, 4.82, 31.75], [1.49, 0.75, 31.78], [4.72, 1.23, 30.83], [2.13, 4.39, 30.85], [0.84, 2.81, 30.06], [3.41, 2.77, 29.95], [0.81, 5.42, 29.47], [3.41, 0.22, 29.44], [2.1, 1.74, 28.44], [4.66, 3.9, 28.77], [3.13, 3.3, 27.47], [0.57, 2.73, 27.6]], "largest_force_eV_per_A": 0.066}, "notes_on_the_results": {"warnings": ["BiGaO₃'s bare levels, and so the dipole, are those of its partly filled plane, and may be far from a real surface's. So may the line-up, where the crystals hardly bond.", "In the slab of HfO₂, the elements' potentials have shifted from the bulk's by amounts that differ by 0.27 eV, and their mean places its edges."]}, "run_times": ["structure search with the learned potential PET-MAD and D3 (88 atoms): 321 s on 16 vCPUs (AMD EPYC).", "r²SCAN+rVV10 potentials and edges of a bulk crystal in our DFT code, 2 runs (20 to 24 atoms): 7 to 12 s each on 16 vCPUs (AMD EPYC, Intel Xeon).", "HSE06 band edges of a bulk crystal in our DFT code, 2 runs (20 to 24 atoms): 25 to 26 s each on 60 vCPUs (AMD EPYC).", "r²SCAN+rVV10 relaxation of a slab in our DFT code, 3 runs (40 to 88 atoms): 32 to 300 s each on 16 vCPUs (AMD EPYC).", "r²SCAN+rVV10 single point of a slab in our DFT code, 3 runs (40 to 88 atoms): 13 to 188 s each on 16 vCPUs (AMD EPYC, Intel Xeon)."]}